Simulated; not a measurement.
{"series": "Pairs of Ca on a site of Ga with a defect between the sites in wurtzite GaN, at the charge +1", "what_changes": "the partner", "about": "These values are gathered from the members' own records, and the series may have further members that aren't given here. A pair of members is compared in the methods that have both. The methods disagree on it if two put it in opposite orders, each by more than any stated margin, and it's otherwise too close to tell if one is within that margin. Signs are counted likewise. A percentage is null where the mean size is within the margin. Agreement between methods doesn't show that they're right.", "quantities": [{"quantity": "the relaxation volume with the Fermi level tied to the conduction band's edge, in Å³", "methods_and_checks": ["Plane-wave PAW DFT, from supercells' stresses, with each method on its own lattice. Against measurements, and as a share of their mean size, HSE06 missed the volumes of 12 dopants in Si, Ge, GaAs and diamond by 20% on average, the pressure shifts of 16 levels in Si, Ge, GaAs and InP by 19%, and the traceless dipoles of 6 defects in Si and diamond by 26%, with every clear sign right. Most of those levels' shifts are largely the band's own. No other host was checked, and so no oxide or nitride."], "members": [{"member": "an interstitial Be", "HSE06": 22.8, "DD-r²SCAN": 22.7, "r²SCAN": 22.8}, {"member": "an interstitial H", "HSE06": 20.1, "DD-r²SCAN": 19.9, "HSEsol": 19.2}, {"member": "an interstitial Li", "HSE06": 20.8, "DD-r²SCAN": 20.5, "r²SCAN": 20.5}], "agreement": {"margin": 0.7, "all methods": {"on_each_member's_sign": {"agree": 3, "disagree": 0}, "on_each_pair's_order": {"agree": 2, "disagree": 0, "too_close_to_tell": 1}}, "DD-r²SCAN against HSE06": {"on_each_member's_sign": {"agree": 3, "disagree": 0}, "on_each_pair's_order": {"agree": 2, "disagree": 0, "too_close_to_tell": 1}, "mean_difference": -0.2, "mean_absolute_difference_as_percent_of_the_mean_size": 0.9, "mean_absolute_difference_in_changes_between_members_as_percent_of_their_mean_size": 7.4}, "r²SCAN against HSE06": {"on_each_member's_sign": {"agree": 2, "disagree": 0}, "on_each_pair's_order": {"agree": 1, "disagree": 0}, "mean_difference": -0.15, "mean_absolute_difference_as_percent_of_the_mean_size": 0.7, "mean_absolute_difference_in_changes_between_members_as_percent_of_their_mean_size": 15.0}}}]}